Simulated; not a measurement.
{"material": "P3₁21 AlAsO₄(0001) on P-3m1 Ho₂O₂Se(0001)", "family": "junctions of semiconductors and insulators", "design": {"substrate": "Ho2O2Se", "film": "AlAsO4", "fit": 1}, "method": "One abrupt interface between two stoichiometric slabs in vacuum, at 0 K, with the film strained to the substrate. Indices are on the axes of each space group's standard setting. Each crystal was relaxed beforehand in r²SCAN+rVV10 in VASP. The learned potential PET-MAD ranked its faces and endings, and with D3 chose the arrangement, and but for magnetic metals and some other magnets set the film's thinning and inner displacements and each slab's far face, which DFT holds as they are. r²SCAN+rVV10 in our DFT code (PAW, 480 eV, dipole correction) relaxed up to 6 Å on each side of the interface, and the same atoms of each slab alone, for up to three pairs of endings. The values are those of the pair with the highest work of separation less the cost of its two cuts, which is the potential's less what the bare slabs gain in DFT. Band edges are those of the unstrained bulk crystals in HSE06, plus any spin–orbit shift from r²SCAN in VASP, lined up by the atoms' potentials in each slab's middle, and followed to the interface along any field there.", "check_against_measurements": {"summary": "The valence offsets were compared with published measurements on 103 pairs, whatever face was measured, and the conduction offsets on 40, many of them derived from measured gaps. They were 0.91 and 0.93 eV off (root mean square). Half of the valence offsets were within 0.38 eV, but 19 missed by over 1 eV, and the worst by 3.9 eV. Sorted afterwards, those with a face that is said to be made neutral by a partly filled plane, or with a warning of a field, did no better than predicting no change, and those with a gap of over 6 eV were about 1.2 eV off. The work and the dipole are unchecked. About a fifth of the library was added after this comparison: most of its magnets, ordered alloys and semimetals, every crystal of over 24 atoms, and those with Pr, Nd or a noble gas.", "properties": {"valence offset": {"bar": "missed, with a mean error in a change of 0.92 eV, against a bar of 0.35 and 1.76 for predicting no change", "least_change_taken_as_resolved": "0.95 eV"}, "conduction offset": {"bar": "missed, with a mean error in a change of 0.70 eV, against a bar of 0.35 and 1.42 for predicting no change", "least_change_taken_as_resolved": "0.95 eV"}}}, "known_limit": "Where our DFT code holds a lanthanide's 4f shell in the core, it uses pslibrary's PAW files with an added f projector. That projector was set by agreement with VASP, so a repeat in VASP isn't wholly independent.", "warnings": ["The 4f electrons of Ho are held in the core, as for a trivalent atom, by pslibrary's PAW files with an added f projector that was set by agreement with VASP.", "Nothing tests how far the two crystals would react in time, or whether this interface could be grown. Other faces, endings or oxygen contents can give very different values."], "caution": "Some of these results are doubtful; see the notes after them.", "substrate": {"formula": "Ho2O2Se", "space_group": "P-3m1", "lattice_lengths_A": [3.79, 3.79, 6.744], "face": "(0001)", "cells_in_the_ending": 1, "outer_planes_before_relaxing": "O, Ho at 0.6 Å, Se at 2.5 Å", "on_the_relaxed_bare_face": "each element's outermost atom lies at a depth of 0.0 Å for O, 0.6 Å for Ho and 2.5 Å for Se", "hse06_gap_eV": 2.96, "r2scan_rvv10_gap_without_spin_orbit_coupling_eV": 2.48, "spin_orbit_coupling_included": true, "bare_ionisation_energy_eV": 4.87, "bare_electron_affinity_eV": 1.91}, "film": {"formula": "AlAsO4", "space_group": "P3_121", "lattice_lengths_A": [4.959, 4.959, 11.207], "face": "(0001)", "cells_in_the_ending": 4, "outer_planes_before_relaxing": "Al₂, O₄ at 0.6 Å, O₄ at 1.4 Å, As₄ at 1.9 Å", "on_the_relaxed_bare_face": "each element's outermost atom lies at a depth of 0.0 Å for O, 0.7 Å for Al and 1.3 Å for As", "note": "The lattice lengths are the unstrained crystal's, and the bare levels the strained film's.", "hse06_gap_eV": 6.23, "r2scan_rvv10_gap_without_spin_orbit_coupling_eV": 4.91, "spin_orbit_coupling_included": true, "bare_ionisation_energy_eV": 9.75, "bare_electron_affinity_eV": 3.52}, "fit": "4 cells of AlAsO₄(0001) on 7 of Ho₂O₂Se(0001), with [11-20] along [5-4-10], in 87.1 Å² and 225 atoms; the film is strained by +1.1% and +1.1% in the plane and −0.5% along its normal", "values": {"valence_offset_eV": -4.32, "conduction_offset_eV": -1.05, "work_of_separation_J_per_m2": 1.28, "shortest_distance_across_A": 1.73, "interface_dipole_eV": 0.56, "alignment": "staggered (type II), with the lower conduction edge in AlAsO₄ and the higher valence edge in Ho₂O₂Se"}, "standard_errors": {}, "definitions": {"valence_offset_eV": "The film's valence edge less the substrate's.", "conduction_offset_eV": "The film's conduction edge less the substrate's.", "work_of_separation_J_per_m2": "The energy to part the interface into two relaxed slabs, with the film still strained.", "shortest_distance_across_A": "The shortest distance between an atom of the substrate and one of the film.", "interface_dipole_eV": "How far joining raises the film's levels against the substrate's, from where a common vacuum level puts them."}, "search": ["the learned potential PET-MAD, with D3's dispersion, relaxed 32 placings, and has a work of separation of 1.37 J/m² for this one", "Ho₂O₂Se ends, before relaxing and in one cell of its face, in O, Ho at 0.6 Å, Se at 2.5 Å", "AlAsO₄(0001) is made neutral by a partly filled outer plane, and ends, before relaxing and in 4 cells of its face, in Al₂, O₄ at 0.6 Å, O₄ at 1.4 Å, As₄ at 1.9 Å", "AlAsO₄ is chiral, and the search may have laid it in either hand", "the potential has no spin, and was given Y in place of Ho"], "other_endings": [], "bonding": "shortest distance across 1.73 Å (Al–O, the film's atom first); contacts within 1.17 times their covalent radii and 0.7 Å of both atoms' shortest: Al–O 2.3 per nm² at 1.73–1.77 Å, O–Ho 8.0 per nm² at 2.33–2.93 Å", "structure": {"cell_A": [[-1.895, 9.846, 0.0], [-7.579, -6.564, 0.0], [0.0, 0.0, 51.2]], "symbols": "O Ho Se Ho O O Ho Se Ho O O Ho Se Ho O O Ho Se Ho O O Ho Se Ho O O Ho Se Ho O O Ho Se Ho O O Ho Se Ho O O Ho Se Ho O O Ho Se Ho O O Ho Se Ho O O Ho Se Ho O O Ho Se Ho O O Ho Se Ho O O Ho Se Ho O O Ho Se Ho O O Ho Se Ho O O Ho Se Ho O O Ho Se Ho O O Ho Se Ho O O Ho Se Ho O Al Al O O O O O O O O As As As As O O O O O O O O Al Al Al Al O O O O O O O O As As As As O O O O O O O O Al Al Al Al O O O O O O O O As As As As O O O O O O O O Al Al Al Al O O O O O O O O As As As As O O O O O O O O Al Al Al Al O O O O O O O O As As As As O O O O O O O O Al Al", "substrate_atoms": 105, "positions_from_the_learned_potential_A": [[-5.68, -1.09, 6.76], [-3.79, -2.19, 7.34], [-5.69, -3.28, 9.34], [-5.69, -1.1, 11.34], [-3.79, -2.19, 11.92], [-5.68, -1.09, 13.61], [-3.79, -2.19, 14.17], [-5.68, -3.28, 16.14], [-5.68, -1.09, 18.1], [-3.79, -2.19, 18.66], [-5.68, -1.09, 20.35], [-3.79, -2.2, 20.94], [-5.71, -3.28, 22.9], [-5.63, -1.08, 24.9], [-3.9, -2.38, 25.4], [-7.58, 2.19, 6.76], [-5.69, 1.09, 7.34], [-7.58, 0.0, 9.34], [-7.58, 2.19, 11.34], [-5.68, 1.09, 11.92], [-7.58, 2.19, 13.61], [-5.68, 1.09, 14.17], [-7.58, -0.0, 16.14], [-7.58, 2.19, 18.1], [-5.68, 1.09, 18.66], [-7.58, 2.19, 20.35], [-5.68, 1.1, 20.94], [-7.54, 0.06, 22.94], [-7.63, 2.2, 25.26], [-5.61, 1.08, 25.45], [-3.79, 2.19, 6.76], [-1.9, 1.09, 7.34], [-3.79, 0.0, 9.34], [-3.79, 2.19, 11.34], [-1.89, 1.09, 11.92], [-3.79, 2.19, 13.61], [-1.89, 1.09, 14.17], [-3.79, -0.0, 16.14], [-3.79, 2.19, 18.1], [-1.89, 1.09, 18.66], [-3.79, 2.19, 20.35], [-1.87, 1.09, 20.96], [-3.74, -0.04, 22.94], [-3.76, 2.06, 24.85], [-1.87, 1.1, 25.48], [-5.68, 5.47, 6.76], [-3.79, 4.37, 7.34], [-5.69, 3.28, 9.34], [-5.69, 5.47, 11.34], [-3.79, 4.38, 11.92], [-5.68, 5.47, 13.61], [-3.79, 4.38, 14.17], [-5.68, 3.28, 16.14], [-5.68, 5.47, 18.1], [-3.79, 4.38, 18.66], [-5.68, 5.47, 20.35], [-3.8, 4.38, 20.96], [-5.69, 3.26, 22.96], [-5.8, 5.38, 24.95], [-3.54, 4.34, 25.5], [-7.58, -4.38, 6.76], [-7.58, 4.37, 7.34], [-0.0, 0.0, 9.34], [-7.58, -4.38, 11.34], [-7.58, 4.38, 11.92], [-7.58, -4.38, 13.61], [-7.58, 4.38, 14.17], [0.0, 0.0, 16.14], [-7.58, -4.38, 18.1], [-7.58, 4.38, 18.66], [-7.58, -4.38, 20.35], [-7.59, 4.37, 20.97], [-1.9, 9.83, 22.91], [-7.62, -4.44, 24.88], [-7.68, 4.41, 25.41], [-1.89, 5.47, 6.76], [-7.58, -2.19, 7.34], [-1.9, 3.28, 9.34], [-1.9, 5.47, 11.34], [-7.58, -2.19, 11.92], [-1.89, 5.47, 13.61], [-7.58, -2.19, 14.17], [-1.89, 3.28, 16.14], [-1.89, 5.47, 18.1], [-7.58, -2.19, 18.66], [-1.89, 5.47, 20.35], [-7.58, -2.19, 20.94], [-1.9, 3.3, 22.9], [-1.87, 5.69, 24.75], [-7.63, -2.17, 25.45], [-1.89, -1.09, 6.76], [-1.9, 7.66, 7.34], [-3.79, 6.57, 9.34], [-1.9, -1.1, 11.34], [-1.89, 7.66, 11.92], [-1.89, -1.09, 13.61], [-1.89, 7.66, 14.17], [-3.79, 6.56, 16.14], [-1.89, -1.09, 18.1], [-1.89, 7.66, 18.66], [-1.89, -1.09, 20.35], [-1.91, 7.67, 20.97], [-3.85, 6.57, 22.92], [-2.09, -1.08, 25.33], [-2.09, 7.79, 25.45], [-3.1, -2.04, 43.45], [-6.9, -5.31, 43.45], [-8.16, 0.81, 44.34], [-3.0, -0.47, 44.43], [-6.79, -3.75, 44.44], [-4.34, 4.1, 44.34], [-7.44, 3.59, 44.16], [-1.17, 1.44, 43.39], [-4.95, -1.83, 43.4], [-3.63, 6.88, 44.16], [-7.66, 2.06, 43.45], [-2.58, 0.56, 43.2], [-6.36, -2.71, 43.21], [-3.85, 5.34, 43.45], [-8.98, 2.92, 42.48], [-3.79, 1.43, 42.46], [-7.57, -1.85, 42.46], [-5.17, 6.21, 42.48], [-6.6, 1.65, 42.2], [-2.28, -0.81, 42.1], [-6.06, -4.09, 42.11], [-2.81, 4.92, 42.19], [-5.18, 1.08, 41.39], [-2.59, 9.07, 41.28], [-6.37, 5.79, 41.28], [-1.38, 4.36, 41.4], [-2.46, 7.45, 40.73], [-5.19, -0.58, 40.74], [-1.4, 2.7, 40.74], [-6.24, 4.17, 40.74], [-4.94, 2.0, 39.91], [-0.39, 0.31, 39.95], [-4.17, -2.96, 39.94], [-1.15, 5.28, 39.91], [-1.69, 6.79, 39.42], [-4.53, -1.41, 39.42], [-0.74, 1.87, 39.42], [-5.48, 3.51, 39.42], [-7.91, 1.07, 38.91], [-3.17, -0.57, 38.91], [-6.96, -3.86, 38.91], [-4.12, 4.35, 38.91], [-6.56, 3.43, 38.13], [-1.83, 1.79, 38.13], [-5.62, -1.49, 38.13], [-2.77, 6.71, 38.13], [-7.65, 2.18, 37.57], [-2.91, 0.53, 37.57], [-6.7, -2.75, 37.57], [-3.86, 5.46, 37.57], [-9.15, 2.88, 37.02], [-4.41, 1.24, 37.02], [-8.2, -2.04, 37.02], [-5.36, 6.16, 37.02], [-6.99, 1.31, 36.19], [-2.25, -0.33, 36.19], [-6.04, -3.61, 36.19], [-3.2, 4.6, 36.19], [-5.42, 0.96, 35.7], [-2.58, 9.16, 35.7], [-6.37, 5.88, 35.7], [-1.63, 4.24, 35.7], [-2.54, 7.56, 35.19], [-5.38, -0.64, 35.19], [-1.59, 2.64, 35.19], [-6.32, 4.28, 35.19], [-4.95, 1.94, 34.41], [-0.21, 0.3, 34.41], [-4.0, -2.99, 34.41], [-1.16, 5.22, 34.41], [-1.7, 6.78, 33.85], [-4.55, -1.42, 33.85], [-0.76, 1.86, 33.85], [-5.49, 3.5, 33.85], [-7.92, 1.16, 33.3], [-3.19, -0.48, 33.3], [-6.98, -3.76, 33.3], [-4.13, 4.44, 33.3], [-6.57, 3.36, 32.48], [-1.83, 1.72, 32.48], [-5.62, -1.56, 32.48], [-2.78, 6.65, 32.48], [-7.63, 2.15, 31.97], [-2.84, 0.49, 31.98], [-6.71, -2.72, 32.04], [-3.9, 5.48, 32.01], [-8.96, 2.91, 31.25], [-4.21, 1.29, 31.43], [-8.17, -1.96, 31.7], [-5.33, 6.13, 31.41], [-6.97, 1.16, 30.77], [-2.19, -0.45, 30.73], [-6.19, -3.5, 30.65], [-3.25, 4.64, 30.68], [-5.35, 0.92, 30.18], [-2.53, 9.25, 29.93], [-6.49, 5.85, 30.1], [-1.63, 4.1, 30.44], [-2.09, 7.65, 29.28], [-5.03, -0.7, 29.61], [-1.52, 2.46, 29.9], [-6.77, 4.2, 29.56], [-5.21, 2.07, 28.86], [-0.85, 0.4, 28.42], [-4.14, -3.06, 28.68], [-0.98, 5.0, 29.0], [-1.85, 6.35, 28.31], [-4.44, -1.47, 28.24], [-1.39, 1.98, 28.29], [-6.37, 3.16, 28.31], [-8.39, -0.35, 26.96], [-3.19, -0.71, 27.45], [-7.72, -3.76, 27.48], [-5.44, 4.05, 27.17], [-7.64, 2.43, 27.55], [-2.81, 2.64, 27.58], [-5.85, -1.51, 27.24], [-3.34, 5.71, 27.9], [-7.53, -1.99, 27.24], [-3.69, 4.13, 27.23]], "relaxed_positions_A": [[-5.68, -1.09, 6.76], [-3.79, -2.19, 7.34], [-5.69, -3.28, 9.34], [-5.69, -1.1, 11.34], [-3.79, -2.19, 11.92], [-5.68, -1.09, 13.61], [-3.79, -2.19, 14.17], [-5.68, -3.28, 16.14], [-5.68, -1.09, 18.1], [-3.79, -2.19, 18.66], [-5.68, -1.09, 20.35], [-3.79, -2.2, 20.9], [-5.69, -3.28, 22.85], [-5.6, -1.06, 24.79], [-3.87, -2.35, 25.33], [-7.58, 2.19, 6.76], [-5.69, 1.09, 7.34], [-7.58, 0.0, 9.34], [-7.58, 2.19, 11.34], [-5.68, 1.09, 11.92], [-7.58, 2.19, 13.61], [-5.68, 1.09, 14.17], [-7.58, 0.0, 16.14], [-7.58, 2.19, 18.1], [-5.68, 1.09, 18.66], [-7.58, 2.19, 20.35], [-5.68, 1.1, 20.91], [-7.53, 0.06, 22.88], [-7.61, 2.22, 25.09], [-5.59, 1.09, 25.38], [-3.79, 2.19, 6.76], [-1.9, 1.09, 7.34], [-3.79, 0.0, 9.34], [-3.79, 2.19, 11.34], [-1.89, 1.09, 11.92], [-3.79, 2.19, 13.61], [-1.89, 1.09, 14.17], [-3.79, 0.0, 16.14], [-3.79, 2.19, 18.1], [-1.89, 1.09, 18.66], [-3.79, 2.19, 20.35], [-1.88, 1.09, 20.91], [-3.74, -0.03, 22.89], [-3.74, 2.07, 24.76], [-1.85, 1.1, 25.43], [-5.68, 5.47, 6.76], [-3.79, 4.37, 7.34], [-5.69, 3.28, 9.34], [-5.69, 5.47, 11.34], [-3.79, 4.38, 11.92], [-5.68, 5.47, 13.61], [-3.79, 4.38, 14.17], [-5.68, 3.28, 16.14], [-5.68, 5.47, 18.1], [-3.79, 4.38, 18.66], [-5.68, 5.47, 20.35], [-3.79, 4.38, 20.92], [-5.68, 3.27, 22.92], [-5.8, 5.42, 24.84], [-3.53, 4.37, 25.44], [-7.58, -4.38, 6.76], [-7.58, 4.37, 7.34], [-0.0, 0.0, 9.34], [-7.58, -4.38, 11.34], [-7.58, 4.38, 11.92], [-7.58, -4.38, 13.61], [-7.58, 4.38, 14.17], [0.0, 0.0, 16.14], [-7.58, -4.38, 18.1], [-7.58, 4.38, 18.66], [-7.58, -4.38, 20.35], [-7.59, 4.37, 20.93], [-1.9, 9.82, 22.88], [-7.6, -4.44, 24.76], [-7.67, 4.43, 25.35], [-1.89, 5.47, 6.76], [-7.58, -2.19, 7.34], [-1.9, 3.28, 9.34], [-1.9, 5.47, 11.34], [-7.58, -2.19, 11.92], [-1.89, 5.47, 13.61], [-7.58, -2.19, 14.17], [-1.89, 3.28, 16.14], [-1.89, 5.47, 18.1], [-7.58, -2.19, 18.66], [-1.89, 5.47, 20.35], [-7.58, -2.19, 20.91], [-1.9, 3.3, 22.85], [-1.86, 5.69, 24.65], [-7.58, -2.18, 25.33], [-1.89, -1.09, 6.76], [-1.9, 7.66, 7.34], [-3.79, 6.57, 9.34], [-1.9, -1.1, 11.34], [-1.89, 7.66, 11.92], [-1.89, -1.09, 13.61], [-1.89, 7.66, 14.17], [-3.79, 6.56, 16.14], [-1.89, -1.09, 18.1], [-1.89, 7.66, 18.66], [-1.89, -1.09, 20.35], [-1.9, 7.67, 20.92], [-3.84, 6.58, 22.88], [-2.03, -1.08, 25.13], [-2.04, 7.78, 25.37], [-3.17, -2.09, 43.4], [-6.96, -5.36, 43.4], [-8.22, 0.76, 44.29], [-3.07, -0.53, 44.38], [-6.85, -3.8, 44.39], [-4.41, 4.05, 44.29], [-7.5, 3.54, 44.11], [-1.23, 1.38, 43.34], [-5.02, -1.89, 43.35], [-3.7, 6.82, 44.11], [-7.72, 2.0, 43.4], [-2.64, 0.51, 43.15], [-6.42, -2.76, 43.15], [-3.92, 5.28, 43.4], [-9.04, 2.87, 42.43], [-3.85, 1.37, 42.4], [-7.64, -1.9, 42.41], [-5.24, 6.15, 42.43], [-6.66, 1.59, 42.14], [-2.34, -0.87, 42.05], [-6.12, -4.15, 42.06], [-2.87, 4.86, 42.14], [-5.24, 1.02, 41.34], [-2.65, 9.01, 41.23], [-6.43, 5.74, 41.23], [-1.44, 4.3, 41.34], [-2.52, 7.4, 40.68], [-5.25, -0.64, 40.69], [-1.46, 2.65, 40.69], [-6.3, 4.12, 40.69], [-5.0, 1.95, 39.86], [-0.45, 0.26, 39.9], [-4.23, -3.02, 39.89], [-1.21, 5.23, 39.86], [-1.75, 6.73, 39.37], [-4.6, -1.47, 39.37], [-0.81, 1.81, 39.37], [-5.54, 3.45, 39.37], [-7.97, 1.01, 38.86], [-3.23, -0.63, 38.86], [-7.02, -3.91, 38.86], [-4.18, 4.29, 38.86], [-6.63, 3.37, 38.08], [-1.89, 1.73, 38.08], [-5.68, -1.55, 38.08], [-2.84, 6.66, 38.08], [-7.71, 2.12, 37.52], [-2.97, 0.48, 37.52], [-6.76, -2.8, 37.52], [-3.92, 5.4, 37.52], [-9.21, 2.82, 36.97], [-4.47, 1.18, 36.97], [-8.26, -2.1, 36.97], [-5.42, 6.1, 36.97], [-7.05, 1.26, 36.14], [-2.32, -0.38, 36.14], [-6.11, -3.66, 36.14], [-3.26, 4.54, 36.14], [-5.49, 0.9, 35.65], [-2.64, 9.11, 35.65], [-6.43, 5.83, 35.65], [-1.7, 4.19, 35.65], [-2.6, 7.51, 35.14], [-5.44, -0.7, 35.14], [-1.65, 2.58, 35.14], [-6.39, 4.23, 35.14], [-5.01, 1.88, 34.36], [-0.27, 0.24, 34.36], [-4.06, -3.04, 34.36], [-1.22, 5.16, 34.36], [-1.77, 6.73, 33.8], [-4.61, -1.48, 33.8], [-0.82, 1.8, 33.8], [-5.56, 3.44, 33.8], [-7.99, 1.11, 33.25], [-3.25, -0.54, 33.25], [-7.04, -3.82, 33.25], [-4.2, 4.39, 33.25], [-6.63, 3.31, 32.42], [-1.89, 1.67, 32.42], [-5.68, -1.62, 32.42], [-2.84, 6.59, 32.42], [-7.68, 2.09, 31.9], [-2.9, 0.43, 31.91], [-6.77, -2.78, 31.98], [-3.97, 5.43, 31.95], [-9.02, 2.84, 31.2], [-4.27, 1.23, 31.39], [-8.24, -2.04, 31.7], [-5.4, 6.06, 31.35], [-7.01, 1.09, 30.74], [-2.22, -0.5, 30.69], [-6.24, -3.56, 30.6], [-3.31, 4.55, 30.67], [-5.39, 0.89, 30.09], [-2.58, 9.23, 29.84], [-6.54, 5.82, 29.99], [-1.68, 4.08, 30.38], [-2.14, 7.65, 29.17], [-5.03, -0.71, 29.53], [-1.58, 2.45, 29.81], [-6.86, 4.18, 29.43], [-5.26, 2.09, 28.85], [-0.85, 0.42, 28.38], [-4.18, -3.06, 28.62], [-0.98, 5.06, 29.07], [-1.91, 6.29, 28.28], [-4.43, -1.46, 28.14], [-1.42, 1.98, 28.19], [-6.42, 3.13, 28.19], [-8.54, -0.5, 26.89], [-3.16, -0.73, 27.41], [-7.75, -3.74, 27.42], [-5.48, 4.02, 27.07], [-7.65, 2.36, 27.42], [-2.86, 2.6, 27.5], [-5.85, -1.46, 27.15], [-3.41, 5.6, 28.0], [-7.51, -2.0, 27.08], [-3.73, 4.11, 27.14]], "largest_force_eV_per_A": 0.063}, "notes_on_the_results": {"warnings": ["AlAsO₄'s bare levels, and so the dipole, are those of its partly filled plane, and may be far from a real surface's. So may the line-up, where the crystals hardly bond.", "The joined cell has rearranged, moving an atom of O in AlAsO₄ by 1.8 Å, and another search could end elsewhere.", "Alone, the slab of AlAsO₄ has rearranged, moving an atom of Al by 2.6 Å. Its bare levels are that slab's, and the work is measured against it."]}, "run_times": ["structure search with the learned potential PET-MAD and D3 (225 atoms): 1,170 s on 16 vCPUs (AMD EPYC).", "r²SCAN+rVV10 potentials and edges of a bulk crystal in our DFT code, 2 runs (5 to 18 atoms): 5 to 13 s each on 16 vCPUs (AMD EPYC, Intel Xeon).", "HSE06 band edges of a bulk crystal in our DFT code (5 atoms): 34 s on 16 vCPUs (AMD EPYC).", "HSE06 band edges of a bulk crystal in our DFT code (18 atoms): 14 s on 16 vCPUs (AMD EPYC).", "r²SCAN+rVV10 relaxation of a slab in our DFT code, 3 runs (105 to 225 atoms): 79 to 2,218 s each on 16 vCPUs (AMD EPYC, Intel Xeon).", "r²SCAN+rVV10 single point of a slab in our DFT code (225 atoms): 451 s on 60 vCPUs (Intel Xeon).", "r²SCAN+rVV10 single point of a slab in our DFT code, 2 runs (105 to 120 atoms): 119 to 138 s each on 16 vCPUs (AMD EPYC, Intel Xeon)."]}